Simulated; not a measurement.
{"series": "Pd clusters on bare wurtzite ZnO(10-10)", "what_changes": "the number of atoms", "about": "These values are gathered from the members' own records, and the series may have further members that aren't given here. A pair of members is compared in the methods that have both. The methods disagree on it if two put it in opposite orders, each by more than any stated margin, and it's otherwise too close to tell if one is within that margin. Signs are counted likewise. A percentage is null where the mean size is within the margin. Agreement between methods doesn't show that they're right.", "quantities": [{"quantity": "binding of the last atom, against a lone adatom, in eV", "methods_and_checks": ["Slab DFT in our DFT code, on the lowest flat and heaped clusters that a search with learned potentials and DFT found. Each semilocal method relaxed those, and any hybrid's or VASP's values are single points. A positive binding is a gain. One that breaks or much stretches a bond of the slab counts as reacted, and is used only where no other was found, or where most clusters react. A cluster is heaped if an atom sits on top of others, or stands over 1.2 Å above one and clearly further from the slab, so an upright one counts. Any other is called flat, and can be tilted, puckered or even three-dimensional. Either may be a saddle. This method missed our own marks against measurements. In r²SCAN+rVV10, dimers' binding on metals had a median error of 47% (0.09 eV; always guessing the measured median gives 34%), too strong in 6 of 14, with the right sign in 10 of 11 changes over 0.1 eV. Lone atoms' binding, nearly all on metals, had a median error of 26% (0.53 eV; always guessing the measured median gives 15%), too strong in 21 of 26, with the right sign in 48 of 62 changes over 0.1 eV. Whether the flat cluster of six is the lower gave the observed wetting in 50 of 59 pairs, and wrongly said 'wets' in 9 and 'does not wet' in 0, while guessing that metals alone are wetted gets 50. No nitride, silica or passivated face was among these. The search can miss a form's lowest cluster, and the slab, its mesh or a sheet's cell can be too small. A search of twice the effort from another seed, on 25 random pairs whose surface mostly stays intact, ended over 0.1 eV lower for 8 of 129 structures and as much higher for 1 (by at most 1.2 eV, or 11% of that one's binding against free atoms). It found 6 forms that the first hadn't, and missed 3. With a denser mesh (and a metal one layer thicker) or a wider sheet, the binding per atom of 12 clusters of four against free atoms moved by at most 0.09 eV (2%). Heaped less flat moved by at most 0.11 eV (10% of its mean size), but for one case whose new search missed the lowest heap, by 2.0 eV."], "members": [{"member": "2 atoms", "note": "Its own record lists doubts.", "r²SCAN+rVV10": 0.7, "PBEsol": 0.63, "rev-vdW-DF2": 0.51, "HSE06+D3(BJ)": 0.48}, {"member": "3 atoms", "note": "Its own record lists doubts.", "r²SCAN+rVV10": 1.3, "PBEsol": 1.49, "rev-vdW-DF2": 1.22}, {"member": "4 atoms", "note": "Its flat form's atoms differ in height by 1.4 Å, so that form isn't a level layer. Its own record lists doubts.", "r²SCAN+rVV10": 1.24, "PBEsol": 1.38, "rev-vdW-DF2": 1.13}, {"member": "5 atoms", "note": "Its flat form's atoms differ in height by 0.9 Å, so that form isn't a level layer. Its own record lists doubts.", "r²SCAN+rVV10": 1.26, "PBEsol": 1.41, "rev-vdW-DF2": 1.19}, {"member": "6 atoms", "note": "Its own record lists doubts.", "r²SCAN+rVV10": 1.15, "PBEsol": 1.4, "rev-vdW-DF2": 1.2}], "agreement": {"margin": 0.05, "all methods": {"on_each_member's_sign": {"agree": 5, "disagree": 0}, "on_each_pair's_order": {"agree": 5, "disagree": 1, "too_close_to_tell": 4}}, "PBEsol against r²SCAN+rVV10": {"on_each_member's_sign": {"agree": 5, "disagree": 0}, "on_each_pair's_order": {"agree": 6, "disagree": 0, "too_close_to_tell": 4}, "mean_difference": 0.132, "mean_absolute_difference_as_percent_of_the_mean_size": 14.2, "mean_absolute_difference_in_changes_between_members_as_percent_of_their_mean_size": 52.7}, "rev-vdW-DF2 against r²SCAN+rVV10": {"on_each_member's_sign": {"agree": 5, "disagree": 0}, "on_each_pair's_order": {"agree": 5, "disagree": 1, "too_close_to_tell": 4}, "mean_difference": -0.08, "mean_absolute_difference_as_percent_of_the_mean_size": 8.8, "mean_absolute_difference_in_changes_between_members_as_percent_of_their_mean_size": 39.7}}}, {"quantity": "energy per atom over the bulk metal, in eV", "methods_and_checks": ["Slab DFT in our DFT code, on the lowest flat and heaped clusters that a search with learned potentials and DFT found. Each semilocal method relaxed those, and any hybrid's or VASP's values are single points. A positive binding is a gain. One that breaks or much stretches a bond of the slab counts as reacted, and is used only where no other was found, or where most clusters react. A cluster is heaped if an atom sits on top of others, or stands over 1.2 Å above one and clearly further from the slab, so an upright one counts. Any other is called flat, and can be tilted, puckered or even three-dimensional. Either may be a saddle. This method missed our own marks against measurements. In r²SCAN+rVV10, dimers' binding on metals had a median error of 47% (0.09 eV; always guessing the measured median gives 34%), too strong in 6 of 14, with the right sign in 10 of 11 changes over 0.1 eV. Lone atoms' binding, nearly all on metals, had a median error of 26% (0.53 eV; always guessing the measured median gives 15%), too strong in 21 of 26, with the right sign in 48 of 62 changes over 0.1 eV. Whether the flat cluster of six is the lower gave the observed wetting in 50 of 59 pairs, and wrongly said 'wets' in 9 and 'does not wet' in 0, while guessing that metals alone are wetted gets 50. No nitride, silica or passivated face was among these. The search can miss a form's lowest cluster, and the slab, its mesh or a sheet's cell can be too small. A search of twice the effort from another seed, on 25 random pairs whose surface mostly stays intact, ended over 0.1 eV lower for 8 of 129 structures and as much higher for 1 (by at most 1.2 eV, or 11% of that one's binding against free atoms). It found 6 forms that the first hadn't, and missed 3. With a denser mesh (and a metal one layer thicker) or a wider sheet, the binding per atom of 12 clusters of four against free atoms moved by at most 0.09 eV (2%). Heaped less flat moved by at most 0.11 eV (10% of its mean size), but for one case whose new search missed the lowest heap, by 2.0 eV."], "members": [{"member": "2 atoms", "note": "Its own record lists doubts.", "r²SCAN+rVV10": 1.87, "PBEsol": 2.06, "rev-vdW-DF2": 1.81}, {"member": "3 atoms", "note": "Its own record lists doubts.", "r²SCAN+rVV10": 1.55, "PBEsol": 1.67, "rev-vdW-DF2": 1.49}, {"member": "4 atoms", "note": "Its flat form's atoms differ in height by 1.4 Å, so that form isn't a level layer. Its own record lists doubts.", "r²SCAN+rVV10": 1.41, "PBEsol": 1.5, "rev-vdW-DF2": 1.35}, {"member": "5 atoms", "note": "Its flat form's atoms differ in height by 0.9 Å, so that form isn't a level layer. Its own record lists doubts.", "r²SCAN+rVV10": 1.32, "PBEsol": 1.39, "rev-vdW-DF2": 1.26}, {"member": "6 atoms", "note": "Its own record lists doubts.", "r²SCAN+rVV10": 1.28, "PBEsol": 1.32, "rev-vdW-DF2": 1.19}], "agreement": {"margin": 0.04, "all methods": {"on_each_member's_sign": {"agree": 5, "disagree": 0}, "on_each_pair's_order": {"agree": 9, "disagree": 0, "too_close_to_tell": 1}}, "PBEsol against r²SCAN+rVV10": {"on_each_member's_sign": {"agree": 5, "disagree": 0}, "on_each_pair's_order": {"agree": 9, "disagree": 0, "too_close_to_tell": 1}, "mean_difference": 0.102, "mean_absolute_difference_as_percent_of_the_mean_size": 6.9, "mean_absolute_difference_in_changes_between_members_as_percent_of_their_mean_size": 24.8}, "rev-vdW-DF2 against r²SCAN+rVV10": {"on_each_member's_sign": {"agree": 5, "disagree": 0}, "on_each_pair's_order": {"agree": 9, "disagree": 0, "too_close_to_tell": 1}, "mean_difference": -0.066, "mean_absolute_difference_as_percent_of_the_mean_size": 4.4, "mean_absolute_difference_in_changes_between_members_as_percent_of_their_mean_size": 4.3}}}, {"quantity": "heaped less flat, for the whole cluster (positive if flat is lower), in eV", "methods_and_checks": ["Slab DFT in our DFT code, on the lowest flat and heaped clusters that a search with learned potentials and DFT found. Each semilocal method relaxed those, and any hybrid's or VASP's values are single points. A positive binding is a gain. One that breaks or much stretches a bond of the slab counts as reacted, and is used only where no other was found, or where most clusters react. A cluster is heaped if an atom sits on top of others, or stands over 1.2 Å above one and clearly further from the slab, so an upright one counts. Any other is called flat, and can be tilted, puckered or even three-dimensional. Either may be a saddle. This method missed our own marks against measurements. In r²SCAN+rVV10, dimers' binding on metals had a median error of 47% (0.09 eV; always guessing the measured median gives 34%), too strong in 6 of 14, with the right sign in 10 of 11 changes over 0.1 eV. Lone atoms' binding, nearly all on metals, had a median error of 26% (0.53 eV; always guessing the measured median gives 15%), too strong in 21 of 26, with the right sign in 48 of 62 changes over 0.1 eV. Whether the flat cluster of six is the lower gave the observed wetting in 50 of 59 pairs, and wrongly said 'wets' in 9 and 'does not wet' in 0, while guessing that metals alone are wetted gets 50. No nitride, silica or passivated face was among these. The search can miss a form's lowest cluster, and the slab, its mesh or a sheet's cell can be too small. A search of twice the effort from another seed, on 25 random pairs whose surface mostly stays intact, ended over 0.1 eV lower for 8 of 129 structures and as much higher for 1 (by at most 1.2 eV, or 11% of that one's binding against free atoms). It found 6 forms that the first hadn't, and missed 3. With a denser mesh (and a metal one layer thicker) or a wider sheet, the binding per atom of 12 clusters of four against free atoms moved by at most 0.09 eV (2%). Heaped less flat moved by at most 0.11 eV (10% of its mean size), but for one case whose new search missed the lowest heap, by 2.0 eV."], "members": [{"member": "3 atoms", "note": "Its own record lists doubts.", "r²SCAN+rVV10": 1.24, "PBEsol": 1.07, "rev-vdW-DF2": 1.02}, {"member": "4 atoms", "note": "Its flat form's atoms differ in height by 1.4 Å, so that form isn't a level layer. Its own record lists doubts.", "r²SCAN+rVV10": -0.29, "PBEsol": -0.18, "rev-vdW-DF2": -0.13, "HSE06+D3(BJ)": -0.21}, {"member": "5 atoms", "note": "Its flat form's atoms differ in height by 0.9 Å, so that form isn't a level layer. Its own record lists doubts.", "r²SCAN+rVV10": -0.18, "PBEsol": -0.06, "rev-vdW-DF2": -0.04}, {"member": "6 atoms", "note": "Its own record lists doubts.", "r²SCAN+rVV10": -0.26, "PBEsol": -0.33, "rev-vdW-DF2": -0.26, "HSE06+D3(BJ)": -0.34}], "agreement": {"margin": 0.05, "all methods": {"on_each_member's_sign": {"agree": 3, "disagree": 0, "too_close_to_tell": 1}, "on_each_pair's_order": {"agree": 5, "disagree": 0, "too_close_to_tell": 1}}, "PBEsol against r²SCAN+rVV10": {"on_each_member's_sign": {"agree": 4, "disagree": 0}, "on_each_pair's_order": {"agree": 5, "disagree": 0, "too_close_to_tell": 1}, "mean_difference": -0.0025, "mean_absolute_difference_as_percent_of_the_mean_size": 23.9, "mean_absolute_difference_in_changes_between_members_as_percent_of_their_mean_size": 22.5}, "rev-vdW-DF2 against r²SCAN+rVV10": {"on_each_member's_sign": {"agree": 3, "disagree": 0, "too_close_to_tell": 1}, "on_each_pair's_order": {"agree": 5, "disagree": 0, "too_close_to_tell": 1}, "mean_difference": 0.02, "mean_absolute_difference_as_percent_of_the_mean_size": 26.4, "mean_absolute_difference_in_changes_between_members_as_percent_of_their_mean_size": 27.4}, "HSE06+D3(BJ) against r²SCAN+rVV10": {"on_each_member's_sign": {"agree": 2, "disagree": 0}, "on_each_pair's_order": {"agree": 0, "disagree": 0, "too_close_to_tell": 1}, "mean_difference": 0.0, "mean_absolute_difference_as_percent_of_the_mean_size": 29.1, "mean_absolute_difference_in_changes_between_members_as_percent_of_their_mean_size": null}}}]}